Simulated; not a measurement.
{"property": "binding of a point defect to a dislocation", "host": "Zr", "host_structure": "hcp", "dislocation": "prismatic ⟨a⟩ edge dislocation", "burgers_vector": "1/3⟨11-20⟩, 3.18 Å long", "line": "[0001]", "glide_plane": "{1-100}", "defect": "Hf in place of Zr", "series": ["Substitutes for Zr, and its vacancy, at the prismatic ⟨a⟩ edge dislocation in Zr, by defect", "Hf in place of Zr at the dislocations of Zr, by dislocation", "Substitutional Hf at the prismatic ⟨a⟩ edge dislocation in hcp elements, by host"], "definition": "The defect's energy in the perfect crystal less that at its best place found at the core, each over the same cell without it, so that a positive value means attraction. The defect is defined by the atoms added and removed, and may take any shape.", "cell": "A periodic cell of 648 atoms, 10.2 Å long along the line, has two straight dislocations of opposite sign. Each lies 25 Å from the nearest other, and the cell was strained to cancel its mean normal stresses across the line, which leaves shear stresses of up to 0.1 GPa. Like dislocations repeat every 43 Å on a glide plane, which makes a split or spread core narrower than a lone one. One dislocation takes the defect.", "method": "Plane-wave PAW DFT in our DFT code, at 0 K, with no vibrations or spin–orbit coupling. Every run has a cutoff of 330 eV (the middle of its fade, and below the program's default for many elements) and Gaussian smearing of 0.25 eV. PBEsol relaxed the structures, at its own lattice. The values in r²SCAN and RPBE are single points on those, scaled to each one's own volume. Each supercell's energy follows our DFT code's search for lower electronic states, magnetic ones included. The reference is a perfect supercell of 256 atoms with the same length along the line. Forces are under 0.02 eV/Å, with the atoms over 13 Å across the line from the defect held, on a 1×1×2 k-mesh that is shifted by a quarter step. Half-shifted meshes of 2×2×6 and 3×3×6 in the two cells, run from the same moments with no new search, change PBEsol's binding by +0.00 eV, which is added to each method's value. They also decide between places within 0.08 eV.", "search": "At the core the learned potential PET-MAD made 47 relaxations, from unlike sites and from random leaps. DFT relaxed 5 structures: the lowest of those and some sites picked for their strain or bonding. The perfect crystal was searched likewise, with 1 in DFT.", "known_errors": "This kind of calculation narrowly missed its check against measurements. r²SCAN gave 9 of 13 bindings within a factor of 1.5 (median error 18%), while H in Al, N in Fe, O in Ta and Ag in Al were 36 to 70% too weak. Differences between like cases had 13 of 16 signs right, but a median error of 53%, where 50% was allowed. That covers only the hosts Al, Fe, Ni, Cu, Ag, Ta and W. In a test with embedded-atom potentials, this cell bound a vacancy 27% more strongly in Mg and 57% more strongly in Zr than a cell over twice as wide. In 5 DFT repeats, a line at least half as long again changed the binding by 0.015 eV (3%) on average. In 11 random cases, a search twice as wide and from another seed changed none by over 0.03 eV (3%). On nine bindings in Al, Cu, Mo and W, eight of them in smaller cells, r²SCAN in VASP differed by 0.012 eV (2%) on average, and by at most 0.035 eV (9%). On 27 in Al, Nb and Ta it differed by 0.029 eV (4%) on average, and most for Fe, whose moments differed too: by 0.12 eV (14%) in Ta, and by 0.23 eV in Nb, where our DFT code found no binding. In 58 tests of r²SCAN, PBEsol and RPBE on small cells, these settings gave forces within 0.5% of those at 600 eV with the default cores.", "doubts": ["Some of these results are doubtful; see the notes after them."], "binding_energy_eV": {"PBEsol": 0.01, "r²SCAN": 0.03, "RPBE": 0.02}, "agreement": "At least one is within 0.03 eV of zero, so the sign is unsure. They span 0.02 eV, or 100% of their mean size.", "by_place": {"about": "PBEsol's binding at each unlike place that it relaxed, on the relaxations' mesh, plus the finer meshes' change of the best place's binding. So the other rows can be 0.1 eV off.", "columns": ["x from the core's middle (Å)", "y", "the clean site's volume (% over the crystal's)", "nearest atoms", "binding (eV)"], "rows": [[-3.5, -4.2, -3.5, "12 Zr at 3.02–3.19 Å", 0.01], [19.3, 2.9, 0.0, "12 Zr at 3.13–3.22 Å", 0.0, "between the dislocations"], [-5.0, -3.1, -3.4, "12 Zr at 2.99–3.28 Å", -0.01], [1.0, -1.5, -4.2, "11 Zr at 2.94–3.22 Å", -0.04], [1.1, 1.5, 9.0, "13 Zr at 3.02–3.44 Å", -0.05]]}, "structures_in_PBEsol": {"about": "Of the main states. Atoms are given in Å from the guest, with z along the line, and at the core y normal to {1-100}. The crystal's nearest neighbours are 3.17 Å apart. A Löwdin charge depends on its basis, and suits only a comparison of the two places.", "clean_core": {"atoms_unlike_the_crystal's_by_common_neighbour_analysis_in_5.12_ang_of_line": {"other": 16}}, "at_the_core": {"ang_from_the_core's_middle": 5.5, "side": "the extra half-plane's (compressed)", "clean_site's_Voronoi_volume_percent_over_the_crystal's": -3.5, "nearest_atoms": "12 Zr at 3.02–3.19 Å", "ang_off_its_site": 0.02, "host_atoms_that_moved_over_0.3_bonds": 0, "Lowdin_charge_e": 0.04, "moment_added_to_the_cell_muB": 0.0, "atoms": ["Hf 0.00 0.00 0.00", "Zr 3.02 -0.05 0.00", "Zr -3.04 0.09 0.00", "Zr 0.01 -1.67 2.55", "Zr 0.01 -1.67 -2.55", "Zr -1.40 2.80 0.00", "Zr 1.55 2.73 0.00", "Zr -1.47 1.14 -2.55", "Zr -1.47 1.14 2.55", "Zr -1.57 -2.74 0.00", "Zr 1.52 1.16 -2.55", "Zr 1.49 -2.82 0.00", "Zr 1.52 1.17 2.55", "Zr -3.04 -1.61 -2.56", "Zr -3.04 -1.61 2.57", "Zr 3.03 -1.69 2.56", "Zr 3.03 -1.70 -2.56"]}, "in_the_perfect_crystal": {"nearest_atoms": "12 Zr at 3.14–3.17 Å", "ang_off_its_site": 0.0, "host_atoms_that_moved_over_0.3_bonds": 0, "Lowdin_charge_e": 0.04, "moment_added_to_the_cell_muB": 0.0, "atoms": ["Hf 0.00 0.00 0.00", "Zr 0.00 1.83 -2.55", "Zr 1.58 -0.92 2.55", "Zr 1.58 -0.92 -2.55", "Zr 0.00 1.83 2.55", "Zr -1.59 -0.92 2.55", "Zr -1.59 -0.92 -2.55", "Zr -3.17 0.00 0.00", "Zr -1.58 -2.75 0.00", "Zr -1.59 2.75 0.00", "Zr 1.59 -2.75 0.00", "Zr 3.17 0.00 0.00", "Zr 1.59 2.75 0.00", "Zr 3.19 1.84 -2.56", "Zr 3.19 1.84 2.56", "Zr 0.00 -3.68 -2.56", "Zr -3.19 1.84 -2.56", "Zr 0.00 -3.68 2.56", "Zr -3.19 1.84 2.56"]}}, "notes_on_the_results": {"doubts": ["The defect is hardly bound or is repelled, so the value is only that of the best place tried, 6 Å from the core's middle, and would tend to zero farther out."]}, "run_times": ["PBEsol relaxation of the host alone in the dipole's cell, with a search for lower electronic states, in our DFT code (648 atoms): 279 s on one H100.", "a search of a defect's sites and shapes, with the learned potential PET-MAD, 2 runs (256 to 648 atoms): 66 to 86 s each on 16 vCPUs (AMD EPYC).", "PBEsol relaxation of the defect in the dipole's cell, with a search for lower electronic states, in our DFT code, 5 runs (648 atoms): 199 to 221 s each on one H100.", "PBEsol single point of the host alone in the dipole's cell, on a finer mesh, in our DFT code (648 atoms): 116 s on one H100.", "PBEsol single point of the defect in the dipole's cell, on a finer mesh, in our DFT code, 3 runs (648 atoms): 108 to 147 s each on one H100.", "r²SCAN single point of the defect in the dipole's cell, with a search for lower electronic states, in our DFT code (648 atoms): 435 s on one H100.", "r²SCAN single point of the host alone in the dipole's cell, with a search for lower electronic states, in our DFT code (648 atoms): 447 s on one H100.", "RPBE single point of the defect in the dipole's cell, with a search for lower electronic states, in our DFT code (648 atoms): 187 s on one H100.", "RPBE single point of the host alone in the dipole's cell, with a search for lower electronic states, in our DFT code (648 atoms): 210 s on one H100.", "PBEsol relaxation of the host alone in the perfect supercell, with a search for lower electronic states, in our DFT code (256 atoms): 39 s on one H100.", "PBEsol relaxation of the defect in the perfect supercell, with a search for lower electronic states, in our DFT code (256 atoms): 41 s on one H100.", "PBEsol single point of the host alone in the perfect supercell, on a finer mesh, in our DFT code (256 atoms): 26 s on one H100.", "PBEsol single point of the defect in the perfect supercell, on a finer mesh, in our DFT code (256 atoms): 35 s on one H100.", "r²SCAN single point of the defect in the perfect supercell, with a search for lower electronic states, in our DFT code (256 atoms): 70 s on one H100.", "r²SCAN single point of the host alone in the perfect supercell, with a search for lower electronic states, in our DFT code (256 atoms): 64 s on one H100.", "RPBE single point of the defect in the perfect supercell, with a search for lower electronic states, in our DFT code (256 atoms): 39 s on one H100.", "RPBE single point of the host alone in the perfect supercell, with a search for lower electronic states, in our DFT code (256 atoms): 40 s on one H100."]}